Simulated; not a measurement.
{"property": "wetting of a surface by a metal: the energies of its first pseudomorphic layers", "metal": "Pb", "substrate": "Mo(100)", "series": ["Whole layers on Mo(100), by the metal", "Whole layers of Pb, by the substrate"], "slab": "The slab was cut from the bulk crystal, and its lowest 2 atoms are held. Its cell has 10 atoms.", "method": "Plane-wave PAW DFT, with a dipole correction, a 15×15 k-mesh and 0.15 eV of Gaussian smearing, from which the energies are extrapolated to none. r²SCAN+rVV10 (cutoff 450 eV) chose the structures. PBEsol (420 eV), rev-vdW-DF2 (420 eV) and RPBE (420 eV) relaxed those again wherever they give a value, with no wider search. Each of these has its own lattice constant. In the DFT code each final energy had a search for lower electronic states with collinear spins, which doesn't try every magnetic order. There is no spin–orbit, zero-point or thermal term, and no vibrations were calculated. The free atom is in each method's lowest state, which needn't be the real atom's.", "search": "Each layer has one atom in the face's smallest cell. It was relaxed from each deep hollow of the best stack so far. Each method then relaxed the best again from a shifted start with no symmetry, while the other places may be saddles. The buried layer began as the first, with its atom and the substrate's top one swapped. The face's smallest cell allows nothing with a longer period, such as a slightly denser or looser layer, a dislocation, a ripple, or an alloy or antiferromagnetic order within a layer, any of which could lie lower. The clean face is unreconstructed too, which favours wetting where the real one reconstructs.", "definitions": "A layer's energy is the best stack's with it less the best without it, for each atom, over the unstrained bulk metal. If the first is negative, a whole layer is lower than large islands on this bare surface, so the metal wets it in equilibrium. If it's positive, this pseudomorphic layer alone doesn't wet.", "known_errors": "This method missed our own mark against measurements. In r²SCAN+rVV10 the first layer's sign gave the observed growth in 29 of 35 pairs, and wrongly said 'wets' in 1 and 'does not wet' in 5, while guessing that metals alone are wetted gets 29. Most of the latter misses are cobalt's. Real growth needn't be in equilibrium, and no nitride or carbide was among those pairs. On twelve of their own faces, metals' layers, which should be zero, were within 0.04 eV of it (about 1% of their cohesive energies). The smallest cell can hold a layer that isn't stable. Growing a stack layer by layer can miss a lower one. ", "doubts": ["Some of these results are doubtful; see the notes after them."], "layers'_energies_over_the_bulk_metal_eV": {"layer 1": {"r²SCAN+rVV10": -1.26, "PBEsol": -1.17, "rev-vdW-DF2": -1.09, "RPBE": -0.98}, "layer 2": {"r²SCAN+rVV10": -0.07, "PBEsol": 0.04, "rev-vdW-DF2": 0.07, "RPBE": 0.12}, "layer 3": {"r²SCAN+rVV10": 0.25, "PBEsol": 0.22, "rev-vdW-DF2": 0.22, "RPBE": 0.23}}, "agreement_on_the_sign": {"layer 1": "all 4 methods agree", "layer 2": "the methods disagree", "layer 3": "all 4 methods agree"}, "first_layer's_change_of_the_surface_energy_J_per_m2": {"r²SCAN+rVV10": -2.05, "PBEsol": -1.92, "rev-vdW-DF2": -1.77, "RPBE": -1.55}, "first_layer's_binding_against_free_atoms_eV": {"r²SCAN+rVV10": 4.36, "PBEsol": 4.52, "rev-vdW-DF2": 4.24, "RPBE": 3.48}, "first_layer_buried_under_the_substrate's_top_layer_over_lying_on_it_eV": {"r²SCAN+rVV10": 3.37, "PBEsol": 3.52, "rev-vdW-DF2": 3.49, "RPBE": 3.41}, "free_atom's_unpaired_electrons": {"r²SCAN+rVV10": 2.0, "PBEsol": 2.0, "rev-vdW-DF2": 2.0, "RPBE": 2.0}, "bulk_metal_cohesive_energy_eV": {"r²SCAN+rVV10": 3.1, "PBEsol": 3.35, "rev-vdW-DF2": 3.15, "RPBE": 2.5}, "in_r²SCAN+rVV10": {"surface_cell_ang": [[3.143, 0.0], [0.0, 3.143]], "bulk_metal": "fcc, with a = 4.953 Å", "principal_strains_of_the_layers_percent": {"against its own fcc (100)": [-10.3, -10.3]}, "clean_slab": {"work_function_eV": 3.92}, "with 1 layer": {"neighbours_beneath_from_the_first_layer_up": ["4 Mo at 3.12 Å and 1 Mo at 3.61 Å, and straight above Mo at a depth of 3.61 Å"], "bader_charges_from_the_first_layer_up_e": [-0.06], "Hirshfeld_moments_from_the_first_layer_up_muB": [-0.01], "work_function_eV": 4.6, "atoms_ang": ["Mo 0.000 0.000 2.000", "Mo 1.572 1.572 3.572", "Mo 0.000 0.000 5.132", "Mo 1.572 1.572 6.699", "Mo 0.000 0.000 8.288", "Mo 1.572 1.572 9.835", "Mo 0.000 0.000 11.437", "Mo 1.572 1.572 12.978", "Mo 0.000 0.000 14.590", "Mo 1.572 1.572 16.011", "Pb 3.143 3.143 18.196"]}, "with 2 layers": {"neighbours_beneath_from_the_first_layer_up": ["4 Mo at 3.00 Å and 1 Mo at 3.46 Å, and straight above Mo at a depth of 3.46 Å", "1 Pb at 3.06 Å, and straight above Pb at a depth of 3.06 Å"], "bader_charges_from_the_first_layer_up_e": [-0.16, 0.05], "Hirshfeld_moments_from_the_first_layer_up_muB": [0.0, 0.0], "work_function_eV": 3.74, "atoms_ang": ["Mo 0.000 0.000 2.000", "Mo 1.572 1.572 3.572", "Mo 0.000 0.000 5.138", "Mo 1.573 1.573 6.695", "Mo 0.002 0.002 8.291", "Mo 1.574 1.574 9.832", "Mo 0.003 0.003 11.446", "Mo 1.575 1.575 12.971", "Mo 0.004 0.004 14.588", "Mo 1.576 1.576 16.032", "Pb 3.148 3.148 18.052", "Pb 3.149 3.149 21.117"]}, "with 3 layers": {"neighbours_beneath_from_the_first_layer_up": ["1 Mo at 3.03 Å, 2 Mo at 3.05 Å, 1 Mo at 3.07 Å and 1 Mo at 3.52 Å, and straight above Mo at a depth of 3.52 Å", "1 Pb at 3.28 Å", "1 Pb at 3.27 Å and 2 Pb at 3.67 Å"], "bader_charges_from_the_first_layer_up_e": [-0.15, 0.06, 0.0], "Hirshfeld_moments_from_the_first_layer_up_muB": [0.0, 0.0, 0.0], "work_function_eV": 3.94, "atoms_ang": ["Mo 0.000 0.000 2.000", "Mo 1.572 1.572 3.572", "Mo 0.002 0.002 5.136", "Mo 1.576 1.576 6.696", "Mo 0.007 0.007 8.289", "Mo 1.581 1.581 9.834", "Mo 0.012 0.012 11.442", "Mo 1.585 1.585 12.973", "Mo 0.015 0.015 14.585", "Mo 1.588 1.588 16.020", "Pb 3.140 3.140 18.108", "Pb 3.869 3.869 21.219", "Pb 5.881 5.881 24.068"]}, "with the buried layer": {"top_atoms_ang": ["Mo 1.573 1.573 13.005", "Mo 0.001 0.001 14.473", "Pb 1.573 1.573 16.460", "Mo 3.144 3.144 18.388"]}}, "notes_on_the_results": {"doubts": ["The program questioned the state or energy of the free atom in PBEsol (fractionally_occupied_shell) and the free atom in rev-vdW-DF2 (fractionally_occupied_shell).", "The clean slab is magnetic in r²SCAN+rVV10, which may be an artefact, and the energies there include whatever of that magnetism the metal quenches.", "With the stack of 3, a layer moved from r²SCAN+rVV10's structure by 1.0 Å in PBEsol, 0.8 Å in rev-vdW-DF2 and 0.8 Å in RPBE, so that energy is of another structure, which also affects any that is counted from it."]}, "run_times": ["r²SCAN+rVV10 relaxation of a bulk metal in the DFT code, 2 runs (1 atoms): 9 s each on 8 vCPUs (AMD EPYC).", "r²SCAN+rVV10 relaxation of a clean slab (10 atoms): 305 s on 16 vCPUs (AMD EPYC).", "r²SCAN+rVV10 relaxation of whole layers, with the search for lower states, in the DFT code, 8 runs (11 to 13 atoms): 202 to 548 s each on 8 vCPUs (AMD EPYC).", "r²SCAN+rVV10 relaxation of whole layers from a shifted start, with no symmetry, in the DFT code, 8 runs (11 to 13 atoms): 115 to 625 s each on 8 vCPUs (AMD EPYC).", "PBEsol relaxation of a bulk metal in the DFT code, 2 runs (1 atoms): 6 to 7 s each on 8 vCPUs (AMD EPYC).", "PBEsol relaxation of a clean slab (10 atoms): 18 s on 16 vCPUs (AMD EPYC).", "PBEsol relaxation of whole layers, with the search for lower states, in the DFT code, 4 runs (11 to 13 atoms): 74 to 179 s each on 8 vCPUs (AMD EPYC).", "PBEsol relaxation of whole layers from a shifted start, with no symmetry, in the DFT code, 4 runs (11 to 13 atoms): 34 to 170 s each on 8 vCPUs (AMD EPYC).", "rev-vdW-DF2 relaxation of a bulk metal in the DFT code, 2 runs (1 atoms): 7 to 8 s each on 8 vCPUs (AMD EPYC).", "rev-vdW-DF2 relaxation of a clean slab (10 atoms): 24 s on 16 vCPUs (AMD EPYC).", "rev-vdW-DF2 relaxation of whole layers, with the search for lower states, in the DFT code, 4 runs (11 to 13 atoms): 91 to 213 s each on 8 vCPUs (AMD EPYC).", "rev-vdW-DF2 relaxation of whole layers from a shifted start, with no symmetry, in the DFT code, 4 runs (11 to 13 atoms): 35 to 209 s each on 8 vCPUs (AMD EPYC, Intel Xeon).", "RPBE relaxation of a bulk metal in the DFT code, 2 runs (1 atoms): 7 s each on 8 vCPUs (AMD EPYC).", "RPBE relaxation of a clean slab (10 atoms): 20 s on 16 vCPUs (AMD EPYC).", "RPBE relaxation of whole layers, with the search for lower states, in the DFT code, 4 runs (11 to 13 atoms): 90 to 307 s each on 8 vCPUs (AMD EPYC).", "RPBE relaxation of whole layers from a shifted start, with no symmetry, in the DFT code, 4 runs (11 to 13 atoms): 39 to 161 s each on 8 vCPUs (AMD EPYC).", "r²SCAN+rVV10 single point of a clean slab, with the search for lower states, in the DFT code (10 atoms): 146 s on 16 vCPUs (AMD EPYC).", "r²SCAN+rVV10 states of a free atom in the DFT code (1 atoms): 122 s on 8 vCPUs (AMD EPYC).", "PBEsol single point of a clean slab, with the search for lower states, in the DFT code (10 atoms): 52 s on 16 vCPUs (AMD EPYC).", "PBEsol states of a free atom in the DFT code (1 atoms): 67 s on 8 vCPUs (AMD EPYC).", "rev-vdW-DF2 single point of a clean slab, with the search for lower states, in the DFT code (10 atoms): 54 s on 16 vCPUs (AMD EPYC).", "rev-vdW-DF2 states of a free atom in the DFT code (1 atoms): 44 s on 8 vCPUs (AMD EPYC).", "RPBE single point of a clean slab, with the search for lower states, in the DFT code (10 atoms): 62 s on 16 vCPUs (AMD EPYC).", "RPBE states of a free atom in the DFT code (1 atoms): 34 s on 8 vCPUs (AMD EPYC)."]}